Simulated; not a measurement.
{"formula": "V12Si3P", "space_group": "Pmmm", "property": "Bader charges", "method": {"name": "r²SCAN, with Bader's analysis of the density", "program": "our DFT code", "known_error": "In our tests on over 100 crystals, our DFT code's and VASP's mean charges of an element differed by 0.01 e in the median, and by about 0.3 e at most, in perchlorates, where our DFT code's match a calculation with all the electrons."}, "notes": ["A Bader charge is not an oxidation state: in a salt it's usually smaller, and in an alloy it also counts how the atoms share the space.", "Our own script averages the atoms' charges, and gives any maximum of the density on a bond between two like atoms of a non-metal or metalloid to those atoms.", "Electrons between the atoms, as in an electride, count as an atom's unless the density has a maximum there."], "caution": "The crystal's structure or ground state is in some doubt; see the notes after the results.", "values": {"mean_charges_e": {"V": 0.51, "Si": -1.48, "P": -1.67}, "mean_basin_volumes_Å3": {"V": 11.1, "Si": 17.4, "P": 17.4}}, "structure": {"cell": {"a": 4.658, "b": 4.657, "c": 9.323}, "sites": [["V", "2i", 0.2505, 0, 0], ["V", "2j", 0.2528, 0, 0.5], ["V", "2r", 0, 0.5, 0.1247], ["V", "2r", 0, 0.5, 0.3771], ["V", "4v", 0.5, 0.2525, 0.2527], ["Si", "1f", 0.5, 0.5, 0], ["Si", "2q", 0, 0, 0.2504], ["P", "1h", 0.5, 0.5, 0.5]], "relaxed_in": "r²SCAN", "starting_structure": "a guess, made by putting other elements into another crystal's structure, and relaxing or resizing it with learned potentials"}, "ground_state": {"method": "r²SCAN", "program": "our DFT code", "energy_above_hull_meV_per_atom": 5, "magnetic_order": "ferromagnetic", "kind_of_order_is_decided_in_this_method": false}, "notes_on_the_results": {"notes": ["The remaining notes are on the crystal's structure and ground state.", "The magnetic order is undecided, since the lowest states are too close to rank with confidence. DFT often gives a metal weak moments that the real one lacks, so this one's may not be real."]}, "run_times": {"this_property": ["Our DFT code, r²SCAN single point with Bader charges (16 atoms, 448 k-points, spin-polarised): 83 s on 16 vCPUs (Intel Xeon)."]}}